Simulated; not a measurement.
{"material": "Pmn2₁ Cu₂MgSiS₄(010) on P4₂/mnm TiO₂(100)", "family": "junctions of semiconductors and insulators", "design": {"substrate": "TiO2", "film": "Cu2MgSiS4", "fit": 1}, "method": "One abrupt interface between two stoichiometric slabs in vacuum, at 0 K, with the film strained to the substrate. Indices are on the axes of each space group's standard setting. Each crystal was relaxed beforehand in r²SCAN+rVV10 in VASP. The learned potential PET-MAD ranked its faces and endings, and with D3 chose the arrangement, and but for magnetic metals and some other magnets set the film's thinning and inner displacements and each slab's far face, which DFT holds as they are. r²SCAN+rVV10 in our DFT code (PAW, 480 eV, dipole correction) relaxed up to 6 Å on each side of the interface, and the same atoms of each slab alone, for up to three pairs of endings. The values are those of the pair with the highest work of separation less the cost of its two cuts, which is the potential's less what the bare slabs gain in DFT. Band edges are those of the unstrained bulk crystals in HSE06, plus any spin–orbit shift from r²SCAN in VASP, lined up by the atoms' potentials in each slab's middle, and followed to the interface along any field there.", "check_against_measurements": {"summary": "The valence offsets were compared with published measurements on 103 pairs, whatever face was measured, and the conduction offsets on 40, many of them derived from measured gaps. They were 0.91 and 0.93 eV off (root mean square). Half of the valence offsets were within 0.38 eV, but 19 missed by over 1 eV, and the worst by 3.9 eV. Sorted afterwards, those with a face that is said to be made neutral by a partly filled plane, or with a warning of a field, did no better than predicting no change, and those with a gap of over 6 eV were about 1.2 eV off. The work and the dipole are unchecked. About a fifth of the library was added after this comparison: most of its magnets, ordered alloys and semimetals, every crystal of over 24 atoms, and those with Pr, Nd or a noble gas.", "properties": {"valence offset": {"bar": "missed, with a mean error in a change of 0.92 eV, against a bar of 0.35 and 1.76 for predicting no change", "least_change_taken_as_resolved": "0.95 eV"}, "conduction offset": {"bar": "missed, with a mean error in a change of 0.70 eV, against a bar of 0.35 and 1.42 for predicting no change", "least_change_taken_as_resolved": "0.95 eV"}}}, "warnings": ["Nothing tests how far the two crystals would react in time, or whether this interface could be grown. Other faces, endings or oxygen contents can give very different values."], "caution": "Some of these results are doubtful; see the notes after them.", "substrate": {"formula": "TiO2", "space_group": "P4_2/mnm", "lattice_lengths_A": [4.587, 4.587, 2.957], "face": "(100)", "cells_in_the_ending": 1, "outer_planes_before_relaxing": "O, Ti at 0.9 Å, O at 1.8 Å, O at 2.3 Å", "on_the_relaxed_bare_face": "each element's outermost atom lies at a depth of 0.0 Å for O and 1.0 Å for Ti", "hse06_gap_eV": 3.37, "r2scan_rvv10_gap_without_spin_orbit_coupling_eV": 2.21, "spin_orbit_coupling_included": false, "bare_ionisation_energy_eV": 8.38, "bare_electron_affinity_eV": 5.0}, "film": {"formula": "Cu2MgSiS4", "space_group": "Pmn2_1", "lattice_lengths_A": [7.507, 6.385, 6.154], "face": "(010)", "cells_in_the_ending": 1, "outer_planes_before_relaxing": "Cu₂S₂, MgSiS at 1.0 Å, S at 1.3 Å", "on_the_relaxed_bare_face": "each element's outermost atom lies at a depth of 0.0 Å for S, 0.6 Å for Cu, 1.0 Å for Si and 1.2 Å for Mg", "note": "The lattice lengths are the unstrained crystal's, and the bare levels the strained film's.", "hse06_gap_eV": 3.11, "r2scan_rvv10_gap_without_spin_orbit_coupling_eV": 2.24, "spin_orbit_coupling_included": true, "bare_ionisation_energy_eV": 6.0, "bare_electron_affinity_eV": 2.9}, "fit": "2 cells of Cu₂MgSiS₄(010) on 7 of TiO₂(100), with [10-1] along [02-1], in 95.0 Å² and 264 atoms; the film is strained by +3.9% and −1.1% in the plane and −1.0% along its normal", "values": {"valence_offset_eV": 2.2, "conduction_offset_eV": 1.94, "work_of_separation_J_per_m2": 0.22, "shortest_distance_across_A": 2.09, "interface_dipole_eV": -0.17, "alignment": "staggered (type II), with the lower conduction edge in TiO₂ and the higher valence edge in Cu₂MgSiS₄"}, "standard_errors": {"valence_offset_eV": 0.2, "conduction_offset_eV": 0.2, "interface_dipole_eV": 0.2}, "definitions": {"valence_offset_eV": "The film's valence edge less the substrate's.", "conduction_offset_eV": "The film's conduction edge less the substrate's.", "work_of_separation_J_per_m2": "The energy to part the interface into two relaxed slabs, with the film still strained.", "shortest_distance_across_A": "The shortest distance between an atom of the substrate and one of the film.", "interface_dipole_eV": "How far joining raises the film's levels against the substrate's, from where a common vacuum level puts them.", "standard_errors": "Rough allowances for tied endings, a field in a slab, charge in r²SCAN's bands or a semimetal's gap on the k-mesh. They aren't statistical, and leave out the method's own error."}, "search": ["the learned potential PET-MAD, with D3's dispersion, relaxed 32 placings, and has a work of separation of 0.36 J/m² for this one", "TiO₂ ends, before relaxing and in one cell of its face, in O, Ti at 0.9 Å, O at 1.8 Å, O at 2.3 Å", "Cu₂MgSiS₄ ends, before relaxing and in one cell of its face, in Cu₂S₂, MgSiS at 1.0 Å, S at 1.3 Å"], "other_endings": [], "bonding": "shortest distance across 2.09 Å (Cu–O, the film's atom first); contacts within 1.17 times their covalent radii and 0.7 Å of both atoms' shortest: Cu–O 1.1 per nm² at 2.09 Å", "structure": {"cell_A": [[2.957, 9.175, 0.0], [-8.872, 4.587, 0.0], [0.0, 0.0, 50.4]], "symbols": "O Ti O O Ti O O Ti O O Ti O O Ti O O Ti O O Ti O O Ti O O Ti O O Ti O O Ti O O Ti O O Ti O O Ti O O Ti O O Ti O O Ti O O Ti O O Ti O O Ti O O Ti O O Ti O O Ti O O Ti O O Ti O O Ti O O Ti O O Ti O O Ti O O Ti O O Ti O O Ti O O Ti O O Ti O O Ti O O Ti O O Ti O O Ti O O Ti O O Ti O O Ti O O Ti O O Ti O O Ti O O Ti O O Ti O O Ti O O Ti O O Ti O O Ti O O Ti O O Ti O O Ti O O Ti O O Ti O O Ti O S S Cu Cu S Si Mg S S Mg Si S Cu Cu S S S S Cu Cu S Si Mg S S Mg Si S Cu Cu S S S S Cu Cu S Si Mg S S Mg Si S Cu Cu S S S S Cu Cu S Si Mg S S Mg Si S Cu Cu S S S S Cu Cu S Si Mg S S Mg Si S Cu Cu S S S S Cu Cu S Si Mg S S Mg Si S Cu Cu S S", "substrate_atoms": 168, "positions_from_the_learned_potential_A": [[-5.92, 6.3, 6.77], [-4.44, 6.8, 7.74], [-5.91, 8.0, 8.52], [-4.44, 5.59, 9.11], [-5.92, 4.55, 9.98], [-4.44, 8.33, 10.88], [-5.91, 6.04, 11.39], [-4.44, 6.88, 12.3], [-5.91, 7.78, 13.2], [-4.44, 5.49, 13.69], [-5.91, 4.59, 14.59], [-4.44, 8.28, 15.49], [-5.91, 5.98, 15.99], [-4.44, 6.88, 16.88], [-5.91, 7.78, 17.78], [-4.44, 5.49, 18.28], [-5.91, 4.59, 19.18], [-4.44, 8.33, 20.1], [-5.93, 6.04, 20.63], [-4.44, 6.85, 21.47], [-5.92, 7.9, 22.42], [-4.42, 5.74, 22.97], [-5.93, 4.53, 23.75], [-4.43, 8.66, 24.8], [-5.92, 10.89, 6.77], [-4.44, 11.39, 7.74], [-5.91, 12.59, 8.52], [-4.44, 10.18, 9.11], [-5.92, 9.14, 9.98], [-4.44, 12.91, 10.88], [-5.91, 10.62, 11.39], [-4.44, 11.47, 12.3], [-5.91, 12.37, 13.2], [-4.44, 10.07, 13.69], [-5.91, 9.18, 14.59], [-4.44, 12.86, 15.49], [-5.91, 10.57, 15.99], [-4.44, 11.47, 16.88], [-5.91, 12.37, 17.78], [-4.44, 10.07, 18.28], [-5.91, 9.18, 19.18], [-4.44, 12.91, 20.1], [-5.91, 10.63, 20.6], [-4.43, 11.46, 21.49], [-5.92, 12.48, 22.35], [-4.48, 10.28, 22.96], [-5.92, 9.14, 23.73], [-7.39, 3.93, 24.67], [-2.96, 6.3, 6.77], [-1.48, 6.8, 7.74], [-2.95, 8.0, 8.52], [-1.48, 5.59, 9.11], [-2.97, 4.55, 9.98], [-1.48, 8.33, 10.88], [-2.96, 6.04, 11.39], [-1.48, 6.88, 12.3], [-2.96, 7.78, 13.2], [-1.48, 5.49, 13.69], [-2.96, 4.59, 14.59], [-1.48, 8.28, 15.49], [-2.96, 5.98, 15.99], [-1.48, 6.88, 16.88], [-2.96, 7.78, 17.78], [-1.48, 5.49, 18.28], [-2.96, 4.59, 19.18], [-1.48, 8.33, 20.09], [-2.95, 6.03, 20.61], [-1.47, 6.88, 21.46], [-2.97, 7.91, 22.33], [-1.45, 5.73, 22.95], [-2.95, 4.54, 23.68], [-1.52, 8.39, 24.57], [-2.96, 10.89, 6.77], [-1.48, 11.39, 7.74], [-5.91, 3.41, 8.52], [-1.48, 10.18, 9.11], [-2.97, 9.14, 9.98], [-4.44, 3.74, 10.88], [-2.96, 10.62, 11.39], [-4.44, 2.29, 12.3], [-5.91, 3.19, 13.2], [-1.48, 10.07, 13.69], [-2.96, 9.18, 14.59], [-4.44, 3.69, 15.49], [-2.96, 10.57, 15.99], [-4.44, 2.29, 16.88], [-5.91, 3.19, 17.78], [-1.48, 10.07, 18.28], [-2.96, 9.18, 19.18], [-4.44, 3.74, 20.11], [-2.95, 10.61, 20.63], [-1.48, 11.46, 21.5], [-5.92, 3.32, 22.37], [-1.49, 10.31, 23.03], [-2.93, 9.09, 23.69], [-4.39, 3.96, 24.61], [-0.0, 1.71, 6.77], [-7.4, 6.8, 7.74], [0.0, 3.41, 8.52], [-7.39, 5.59, 9.11], [-5.92, 13.73, 9.98], [-7.39, 8.33, 10.88], [0.0, 1.45, 11.39], [-7.39, 6.88, 12.3], [0.0, 3.19, 13.2], [-7.39, 5.49, 13.69], [0.0, 0.0, 14.59], [-7.39, 8.28, 15.49], [-0.0, 1.4, 15.99], [-7.39, 6.88, 16.88], [0.0, 3.19, 17.78], [-7.39, 5.49, 18.28], [0.0, 0.0, 19.18], [-7.39, 8.34, 20.12], [0.01, 1.45, 20.62], [-7.4, 6.88, 21.5], [-0.01, 3.32, 22.41], [-7.4, 5.72, 22.99], [-5.9, 13.68, 23.71], [-7.42, 8.66, 24.83], [-0.0, 6.3, 6.77], [1.48, 6.8, 7.74], [0.0, 8.0, 8.52], [1.48, 5.59, 9.11], [-0.01, 4.55, 9.98], [1.48, 8.33, 10.88], [0.0, 6.04, 11.39], [1.48, 6.88, 12.3], [-0.0, 7.78, 13.2], [1.48, 5.49, 13.69], [0.0, 4.59, 14.59], [1.48, 8.28, 15.49], [0.0, 5.98, 15.99], [1.48, 6.88, 16.88], [-0.0, 7.78, 17.78], [1.48, 5.49, 18.28], [0.0, 4.59, 19.18], [1.48, 8.33, 20.1], [0.0, 6.04, 20.6], [1.49, 6.86, 21.47], [0.02, 7.9, 22.35], [1.5, 5.7, 22.97], [-0.03, 4.57, 23.74], [1.5, 8.64, 24.72], [-2.96, 1.71, 6.77], [-1.48, 2.21, 7.74], [-2.95, 3.41, 8.52], [-1.48, 1.0, 9.11], [-0.01, 9.14, 9.98], [-1.48, 3.74, 10.88], [0.0, 10.62, 11.39], [-1.48, 2.29, 12.3], [-2.96, 3.19, 13.2], [-1.48, 0.9, 13.69], [0.0, 9.18, 14.59], [-1.48, 3.69, 15.49], [-0.0, 10.57, 15.99], [-1.48, 2.29, 16.88], [-2.96, 3.19, 17.78], [-1.48, 0.9, 18.28], [0.0, 9.18, 19.18], [-1.48, 3.74, 20.09], [-0.02, 10.61, 20.62], [-1.48, 2.26, 21.49], [-2.94, 3.32, 22.35], [-1.49, 1.12, 22.94], [-0.01, 9.08, 23.74], [-1.47, 4.05, 24.75], [-3.73, 8.3, 43.63], [-2.08, 4.61, 43.63], [-1.71, 8.94, 42.98], [-0.12, 5.43, 42.98], [-1.19, 11.12, 42.8], [-5.07, 9.62, 42.63], [-3.57, 6.17, 42.44], [-0.02, 7.59, 42.36], [-4.49, 9.86, 40.56], [-2.15, 10.73, 40.52], [-0.65, 7.32, 40.32], [-2.65, 6.56, 40.19], [-1.42, 1.01, 39.42], [-5.89, 11.29, 39.43], [-0.56, 9.22, 39.33], [0.78, 6.03, 39.35], [-3.66, 8.34, 37.27], [-2.05, 4.62, 37.28], [-1.44, 9.01, 37.2], [0.06, 5.58, 37.2], [-1.18, 11.14, 36.39], [-5.08, 9.62, 36.27], [-3.62, 6.15, 36.12], [-0.03, 7.58, 36.06], [-4.47, 9.87, 34.24], [-2.14, 10.75, 34.17], [-0.65, 7.32, 34.02], [-2.67, 6.56, 33.91], [-1.42, 1.0, 33.09], [-5.87, 11.3, 33.1], [-0.57, 9.21, 33.02], [0.77, 6.05, 33.03], [-3.7, 8.32, 30.9], [-2.05, 4.67, 30.97], [-1.47, 8.98, 30.86], [0.12, 5.46, 30.87], [-1.1, 11.18, 30.33], [-5.18, 9.56, 29.89], [-3.64, 6.14, 29.7], [-0.09, 7.49, 29.81], [-4.54, 9.82, 27.86], [-2.25, 10.61, 28.28], [-0.66, 7.41, 27.72], [-2.68, 6.62, 27.44], [-1.46, 0.94, 27.47], [-6.14, 11.26, 27.26], [-0.55, 9.41, 27.06], [0.68, 6.25, 26.57], [-0.77, 1.42, 43.63], [-5.03, 11.49, 43.63], [-7.62, 6.65, 42.98], [-6.03, 3.14, 42.98], [-7.11, 8.83, 42.8], [-2.11, 2.74, 42.63], [2.35, 8.46, 42.44], [-5.94, 5.29, 42.36], [-1.54, 2.98, 40.56], [0.81, 3.84, 40.52], [-6.56, 5.02, 40.32], [-5.61, 13.44, 40.19], [-4.38, 7.89, 39.42], [-2.93, 4.4, 39.43], [-6.48, 6.92, 39.33], [-5.14, 3.73, 39.35], [-0.71, 1.46, 37.27], [-5.0, 11.5, 37.28], [-7.35, 6.71, 37.2], [-5.85, 3.29, 37.2], [-7.1, 8.85, 36.39], [-2.13, 2.74, 36.27], [2.3, 8.45, 36.12], [-5.95, 5.28, 36.06], [-1.51, 2.99, 34.24], [0.82, 3.86, 34.17], [-6.57, 5.03, 34.02], [-5.62, 13.44, 33.91], [-4.37, 7.88, 33.09], [-2.91, 4.42, 33.1], [-6.48, 6.92, 33.02], [-5.14, 3.75, 33.03], [-0.69, 1.47, 30.97], [-5.02, 11.45, 30.94], [-7.41, 6.86, 30.89], [-5.9, 3.3, 30.88], [-7.18, 8.81, 29.77], [-2.07, 2.78, 29.97], [2.23, 8.42, 29.88], [-6.0, 5.36, 29.9], [-1.38, 3.11, 27.95], [0.99, 3.85, 26.92], [-6.51, 4.93, 27.87], [-5.61, 13.4, 27.68], [-4.48, 7.84, 26.7], [-3.1, 4.42, 27.33], [-6.35, 6.57, 26.54], [-5.13, 3.53, 27.19]], "relaxed_positions_A": [[-5.92, 6.3, 6.77], [-4.44, 6.8, 7.74], [-5.91, 8.0, 8.52], [-4.44, 5.59, 9.11], [-5.92, 4.55, 9.98], [-4.44, 8.33, 10.88], [-5.91, 6.04, 11.39], [-4.44, 6.88, 12.3], [-5.91, 7.78, 13.2], [-4.44, 5.49, 13.69], [-5.91, 4.59, 14.59], [-4.44, 8.28, 15.49], [-5.91, 5.98, 15.99], [-4.44, 6.88, 16.88], [-5.91, 7.78, 17.78], [-4.44, 5.49, 18.28], [-5.91, 4.59, 19.18], [-4.44, 8.31, 20.07], [-5.93, 6.02, 20.6], [-4.44, 6.85, 21.47], [-5.91, 7.89, 22.37], [-4.42, 5.73, 22.95], [-5.92, 4.52, 23.73], [-4.42, 8.65, 24.79], [-5.92, 10.89, 6.77], [-4.44, 11.39, 7.74], [-5.91, 12.59, 8.52], [-4.44, 10.18, 9.11], [-5.92, 9.14, 9.98], [-4.44, 12.91, 10.88], [-5.91, 10.62, 11.39], [-4.44, 11.47, 12.3], [-5.91, 12.37, 13.2], [-4.44, 10.07, 13.69], [-5.91, 9.18, 14.59], [-4.44, 12.86, 15.49], [-5.91, 10.57, 15.99], [-4.44, 11.47, 16.88], [-5.91, 12.37, 17.78], [-4.44, 10.07, 18.28], [-5.91, 9.18, 19.18], [-4.43, 12.9, 20.07], [-5.91, 10.61, 20.59], [-4.43, 11.44, 21.48], [-5.91, 12.48, 22.32], [-4.46, 10.27, 22.93], [-5.91, 9.12, 23.71], [-7.39, 3.9, 24.64], [-2.96, 6.3, 6.77], [-1.48, 6.8, 7.74], [-2.95, 8.0, 8.52], [-1.48, 5.59, 9.11], [-2.97, 4.55, 9.98], [-1.48, 8.33, 10.88], [-2.96, 6.04, 11.39], [-1.48, 6.88, 12.3], [-2.96, 7.78, 13.2], [-1.48, 5.49, 13.69], [-2.96, 4.59, 14.59], [-1.48, 8.28, 15.49], [-2.96, 5.98, 15.99], [-1.48, 6.88, 16.88], [-2.96, 7.78, 17.78], [-1.48, 5.49, 18.28], [-2.96, 4.59, 19.18], [-1.48, 8.31, 20.07], [-2.95, 6.01, 20.59], [-1.47, 6.87, 21.47], [-2.98, 7.91, 22.29], [-1.45, 5.71, 22.93], [-2.94, 4.54, 23.68], [-1.52, 8.31, 24.52], [-2.96, 10.89, 6.77], [-1.48, 11.39, 7.74], [-5.91, 3.41, 8.52], [-1.48, 10.18, 9.11], [-2.97, 9.14, 9.98], [-4.44, 3.74, 10.88], [-2.96, 10.62, 11.39], [-4.44, 2.29, 12.3], [-5.91, 3.19, 13.2], [-1.48, 10.07, 13.69], [-2.96, 9.18, 14.59], [-4.44, 3.69, 15.49], [-2.96, 10.57, 15.99], [-4.44, 2.29, 16.88], [-5.91, 3.19, 17.78], [-1.48, 10.07, 18.28], [-2.96, 9.18, 19.18], [-4.44, 3.72, 20.09], [-2.94, 10.59, 20.62], [-1.47, 11.45, 21.5], [-5.91, 3.31, 22.34], [-1.48, 10.29, 23.03], [-2.94, 9.08, 23.69], [-4.4, 3.95, 24.59], [-0.0, 1.71, 6.77], [-7.4, 6.8, 7.74], [0.0, 3.41, 8.52], [-7.39, 5.59, 9.11], [-5.92, 13.73, 9.98], [-7.39, 8.33, 10.88], [0.0, 1.45, 11.39], [-7.39, 6.88, 12.3], [0.0, 3.19, 13.2], [-7.39, 5.49, 13.69], [0.0, 0.0, 14.59], [-7.39, 8.28, 15.49], [0.0, 1.4, 15.99], [-7.39, 6.88, 16.88], [0.0, 3.19, 17.78], [-7.39, 5.49, 18.28], [0.0, 0.0, 19.18], [-7.39, 8.32, 20.09], [0.01, 1.44, 20.61], [-7.4, 6.88, 21.51], [-0.0, 3.32, 22.39], [-7.39, 5.7, 22.96], [-5.9, 13.67, 23.71], [-7.38, 8.59, 24.72], [-0.0, 6.3, 6.77], [1.48, 6.8, 7.74], [0.0, 8.0, 8.52], [1.48, 5.59, 9.11], [-0.01, 4.55, 9.98], [1.48, 8.33, 10.88], [0.0, 6.04, 11.39], [1.48, 6.88, 12.3], [0.0, 7.78, 13.2], [1.48, 5.49, 13.69], [0.0, 4.59, 14.59], [1.48, 8.28, 15.49], [0.0, 5.98, 15.99], [1.48, 6.88, 16.88], [0.0, 7.78, 17.78], [1.48, 5.49, 18.28], [0.0, 4.59, 19.18], [1.48, 8.31, 20.07], [0.0, 6.02, 20.59], [1.48, 6.86, 21.47], [0.03, 7.9, 22.32], [1.5, 5.7, 22.95], [0.0, 4.55, 23.77], [1.5, 8.56, 24.68], [-2.96, 1.71, 6.77], [-1.48, 2.21, 7.74], [-2.95, 3.41, 8.52], [-1.48, 1.0, 9.11], [-0.01, 9.14, 9.98], [-1.48, 3.74, 10.88], [0.0, 10.62, 11.39], [-1.48, 2.29, 12.3], [-2.96, 3.19, 13.2], [-1.48, 0.9, 13.69], [0.0, 9.18, 14.59], [-1.48, 3.69, 15.49], [0.0, 10.57, 15.99], [-1.48, 2.29, 16.88], [-2.96, 3.19, 17.78], [-1.48, 0.9, 18.28], [0.0, 9.18, 19.18], [-1.48, 3.73, 20.07], [-0.01, 10.59, 20.62], [-1.47, 2.26, 21.51], [-2.94, 3.31, 22.33], [-1.49, 1.1, 22.94], [-0.01, 9.05, 23.75], [-1.48, 4.03, 24.73], [-3.75, 8.3, 43.68], [-2.1, 4.6, 43.68], [-1.73, 8.93, 43.03], [-0.14, 5.42, 43.03], [-1.21, 11.11, 42.85], [-5.09, 9.61, 42.68], [-3.59, 6.16, 42.49], [-0.04, 7.58, 42.41], [-4.51, 9.85, 40.61], [-2.17, 10.72, 40.57], [-0.67, 7.31, 40.37], [-2.67, 6.55, 40.24], [-1.44, 1.0, 39.47], [-5.91, 11.28, 39.48], [-0.58, 9.21, 39.38], [0.76, 6.02, 39.4], [-3.68, 8.33, 37.32], [-2.07, 4.61, 37.33], [-1.46, 9.0, 37.25], [0.04, 5.57, 37.25], [-1.2, 11.14, 36.44], [-5.1, 9.61, 36.32], [-3.64, 6.15, 36.18], [-0.05, 7.57, 36.11], [-4.49, 9.87, 34.29], [-2.16, 10.74, 34.23], [-0.67, 7.32, 34.08], [-2.69, 6.55, 33.97], [-1.44, 0.99, 33.14], [-5.89, 11.3, 33.15], [-0.59, 9.2, 33.07], [0.75, 6.04, 33.08], [-3.71, 8.31, 30.95], [-2.08, 4.66, 31.01], [-1.48, 8.96, 30.91], [0.06, 5.52, 30.93], [-1.13, 11.16, 30.32], [-5.15, 9.57, 29.96], [-3.65, 6.15, 29.72], [-0.11, 7.5, 29.78], [-4.54, 9.8, 27.91], [-2.22, 10.6, 28.24], [-0.65, 7.39, 27.69], [-2.69, 6.63, 27.45], [-1.45, 0.94, 27.46], [-6.14, 11.24, 27.23], [-0.53, 9.39, 26.99], [0.67, 6.12, 26.58], [-0.79, 1.42, 43.68], [-5.05, 11.48, 43.68], [-7.64, 6.64, 43.03], [-6.05, 3.13, 43.03], [-7.13, 8.82, 42.85], [-2.13, 2.73, 42.68], [2.33, 8.45, 42.49], [-5.96, 5.29, 42.41], [-1.56, 2.97, 40.61], [0.79, 3.84, 40.57], [-6.58, 5.02, 40.37], [-5.63, 13.43, 40.24], [-4.4, 7.88, 39.47], [-2.95, 4.4, 39.48], [-6.5, 6.91, 39.38], [-5.16, 3.73, 39.4], [-0.73, 1.45, 37.32], [-5.03, 11.5, 37.33], [-7.37, 6.71, 37.25], [-5.87, 3.28, 37.25], [-7.12, 8.84, 36.44], [-2.15, 2.73, 36.32], [2.28, 8.44, 36.18], [-5.97, 5.28, 36.11], [-1.53, 2.98, 34.29], [0.8, 3.86, 34.23], [-6.59, 5.02, 34.08], [-5.64, 13.43, 33.97], [-4.39, 7.87, 33.14], [-2.93, 4.42, 33.15], [-6.5, 6.91, 33.07], [-5.16, 3.75, 33.08], [-0.72, 1.46, 31.02], [-5.03, 11.46, 30.99], [-7.43, 6.79, 30.95], [-5.91, 3.29, 30.94], [-7.17, 8.83, 29.94], [-2.1, 2.77, 30.03], [2.21, 8.41, 29.91], [-6.0, 5.34, 29.91], [-1.42, 3.09, 28.0], [0.98, 3.85, 27.54], [-6.53, 4.94, 27.88], [-5.62, 13.37, 27.7], [-4.52, 7.81, 26.7], [-3.12, 4.43, 27.36], [-6.46, 6.64, 26.61], [-5.15, 3.55, 27.16]], "largest_force_eV_per_A": 0.056}, "notes_on_the_results": {"warnings": ["In r²SCAN's narrower gaps the two crystals' bands overlap, so charge that passes between them may make the offsets too small."]}, "run_times": ["structure search with the learned potential PET-MAD and D3 (264 atoms): 530 s on 16 vCPUs (AMD EPYC).", "r²SCAN+rVV10 potentials and edges of a bulk crystal in our DFT code, 2 runs (6 to 16 atoms): 4 to 19 s each on 16 vCPUs (AMD EPYC, Intel Xeon).", "HSE06 band edges of a bulk crystal in our DFT code, 2 runs (6 to 16 atoms): 6 to 22 s each on 16 vCPUs (AMD EPYC, Intel Xeon).", "r²SCAN+rVV10 relaxation of a slab in our DFT code, 3 runs (96 to 264 atoms): 77 to 1,334 s each on 16 vCPUs (AMD EPYC, Intel Xeon).", "r²SCAN+rVV10 single point of a slab in our DFT code, 3 runs (96 to 264 atoms): 29 to 328 s each on 16 vCPUs (AMD EPYC)."]}